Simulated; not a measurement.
{"material": "Im-3m Li(100) on Fm-3m CdO(100)", "family": "metals on semiconductors and insulators", "design": {"substrate": "CdO", "film": "Li", "fit": 1}, "method": "One abrupt interface between two stoichiometric slabs in vacuum, at 0 K, with the film strained to the substrate. Indices are on the axes of each space group's standard setting. Each crystal was relaxed beforehand in r²SCAN+rVV10 in VASP. The learned potential PET-MAD ranked its faces and endings, and with D3 chose the arrangement, and but for magnetic metals and some other magnets set the film's thinning and inner displacements and each slab's far face, which DFT holds as they are. r²SCAN+rVV10 in our DFT code (PAW, 480 eV, dipole correction) relaxed up to 6 Å on each side of the interface, and the same atoms of each slab alone, for up to three pairs of endings. The values are those of the pair with the highest work of separation less the cost of its two cuts, which is the potential's less what the bare slabs gain in DFT. Band edges are those of the unstrained bulk crystals in HSE06, plus any spin–orbit shift from r²SCAN in VASP, lined up by the atoms' potentials in each slab's middle, and followed to the interface along any field there.", "check_against_measurements": {"summary": "The barriers were compared with published measurements on 249 pairs, whatever face was measured and with a pair's two barriers related by its measured gap, and were 0.45 eV off for electrons and 0.53 for holes (root mean square), with the largest misses on wide gaps. Their differences between two substrates under one metal beat predicting none, though for electrons only narrowly without the gaps of over 5 eV, but those between two metals on one substrate didn't: they were 0.44 eV off against 0.38, though 70% of those measured at 0.2 eV or more had the right sign. The works were compared with those of 62 pairs, mostly from liquid drops on ceramics or glass and then raised by 28% (the median by which the solid metals' calculated surface energies exceed their liquids' measured surface tensions), and were 0.76 J/m² too high on average, most of all on nitrides, SiC and diamond, and their differences were worse than predicting none (1.04 against 0.54 J/m²). The dipole is unchecked. Where two metals' barriers were calculated to differ by 0.65 eV or more, the measured difference was typically a third of that, so a ranking of metals is the calculation's, and may not hold in real contacts. The 25 electron barriers that were calculated at 0.6 eV or less, with 1.5 eV or more for holes, were 0.5 eV too low on average. About a fifth of the library was added after this comparison: most of its magnets, ordered alloys and semimetals, every crystal of over 24 atoms, and those with Pr, Nd or a noble gas. Eleven electron barriers with those metals, seven of them Cr's, were then 0.77 eV off, or 0.43 without Cr on BN, which was 2.2 eV too low. Three more were stopped unfinished.", "properties": {"electron barrier": {"bar": "missed, with an error in a change of substrate of 0.63 eV, against a bar of 0.40 and 1.31 for predicting no change", "least_change_taken_as_resolved": "0.65 eV"}, "hole barrier": {"bar": "missed, with an error in a change of substrate of 0.80 eV, against a bar of 0.40 and 1.71 for predicting no change", "least_change_taken_as_resolved": "0.8 eV"}}, "failed": {"a barrier's change between two metals on one substrate": "an error of 0.44 eV, against a bar of 0.40 and 0.38 for predicting no change", "work of separation": "an error in a change of 1.04 J/m², against a bar of 0.45 and 0.54 for predicting no change"}}, "known_limit": "Against measurements of liquid metals on crystals with a gap, this method's works of separation did worse than predicting no change. They are those of ideal, clean faces, and can be many times the measured ones, above all on diamond, SiC and nitrides. Our DFT code often warns that a k-mesh, which is shifted off Γ, lacks the crystal's symmetry. For 107 bulk crystals with that warning, the HSE06 gaps were within 0.1 eV of VASP's. Its effect on the slabs is untested.", "warnings": ["Nothing tests how far the two crystals would react in time, or whether this interface could be grown. Other faces, endings or oxygen contents can give very different values."], "caution": "Some of these results are doubtful; see the notes after them.", "substrate": {"formula": "CdO", "space_group": "Fm-3m", "lattice_lengths_A": [4.706, 4.706, 4.706], "face": "(100)", "cells_in_the_ending": 1, "outer_planes_before_relaxing": "CdO, CdO at 2.4 Å", "on_the_relaxed_bare_face": "each element's outermost atom lies at a depth of 0.0 Å for O and 0.0 Å for Cd", "hse06_gap_eV": 0.88, "r2scan_rvv10_gap_without_spin_orbit_coupling_eV": 0.06, "spin_orbit_coupling_included": true, "bare_ionisation_energy_eV": 5.72, "bare_electron_affinity_eV": 4.84}, "film": {"formula": "Li", "space_group": "Im-3m", "lattice_lengths_A": [3.474, 3.474, 3.474], "face": "(100)", "cells_in_the_ending": 1, "outer_planes_before_relaxing": "Li, Li at 1.7 Å", "note": "The lattice lengths are the unstrained crystal's, and the bare levels the strained film's.", "bare_work_function_eV": 3.08}, "fit": "1 cell of Li(100) on 1 of CdO(100), with [010] along [011], in 11.1 Å² and 27 atoms; the film is strained by −4.2% and −4.2% in the plane and +8.9% along its normal", "values": {"electron_barrier_eV": -1.27, "hole_barrier_eV": 2.15, "work_of_separation_J_per_m2": 1.95, "shortest_distance_across_A": 1.81, "interface_dipole_eV": -0.48}, "standard_errors": {"electron_barrier_eV": 1.27, "hole_barrier_eV": 1.27, "interface_dipole_eV": 1.27}, "definitions": {"electron_barrier_eV": "The substrate's conduction edge less the Fermi level.", "hole_barrier_eV": "The Fermi level less the substrate's valence edge.", "work_of_separation_J_per_m2": "The energy to part the interface into two relaxed slabs, with the film still strained.", "shortest_distance_across_A": "The shortest distance between an atom of the substrate and one of the film.", "interface_dipole_eV": "How far joining raises the film's levels against the substrate's, from where a common vacuum level puts them.", "standard_errors": "Rough allowances for tied endings, a field in a slab, charge in r²SCAN's bands or a semimetal's gap on the k-mesh. They aren't statistical, and leave out the method's own error."}, "search": ["the learned potential PET-MAD, with D3's dispersion, relaxed 32 placings, and has a work of separation of 2.09 J/m² for this one", "CdO ends, before relaxing and in one cell of its face, in CdO, CdO at 2.4 Å"], "other_endings": [], "bonding": "shortest distance across 1.81 Å (Li–O, the film's atom first); contacts within 1.17 times their covalent radii and 0.7 Å of both atoms' shortest: Li–O 9.0 per nm² at 1.81 Å", "structure": {"cell_A": [[3.327, 0.0, 0.0], [0.0, 3.327, 0.0], [0.0, 0.0, 48.0]], "symbols": "Cd O Cd O Cd O Cd O Cd O Cd O Cd O Cd O Cd O Cd O Li Li Li Li Li Li Li", "substrate_atoms": 20, "positions_from_the_learned_potential_A": [[1.66, 1.66, 6.86], [3.33, 3.33, 6.85], [3.32, 3.33, 9.18], [1.66, 1.66, 9.19], [1.66, 1.66, 11.52], [0.0, 0.0, 11.52], [0.0, 0.0, 13.88], [1.66, 1.66, 13.88], [1.66, 1.66, 16.23], [0.0, 0.0, 16.23], [0.0, 0.0, 18.58], [1.66, 1.66, 18.58], [1.66, 1.66, 20.93], [0.0, 0.0, 20.93], [0.0, 0.0, 23.29], [1.66, 1.66, 23.29], [1.66, 1.66, 25.59], [0.0, 0.0, 25.69], [0.0, 0.0, 27.95], [1.67, 1.67, 28.03], [1.69, 1.68, 41.15], [0.02, 0.01, 39.17], [1.69, 1.67, 37.31], [0.03, 3.33, 35.46], [1.68, 1.66, 33.66], [0.01, 3.32, 31.82], [1.67, 1.66, 29.82]], "relaxed_positions_A": [[1.66, 1.66, 6.86], [3.33, 3.33, 6.85], [3.32, 3.33, 9.18], [1.66, 1.66, 9.19], [1.66, 1.66, 11.52], [0.0, 0.0, 11.52], [0.0, 0.0, 13.88], [1.66, 1.66, 13.88], [1.66, 1.66, 16.23], [0.0, 0.0, 16.23], [0.0, 0.0, 18.58], [1.66, 1.66, 18.58], [1.66, 1.66, 20.93], [0.0, 0.0, 20.93], [0.0, 0.0, 23.29], [1.66, 1.66, 23.29], [1.67, 1.66, 25.59], [0.0, 0.0, 25.68], [0.0, 0.0, 27.95], [1.67, 1.66, 28.01], [1.69, 1.68, 41.24], [0.02, 0.01, 39.27], [1.69, 1.67, 37.4], [0.02, 3.33, 35.56], [1.68, 1.66, 33.68], [0.01, 3.33, 31.8], [1.67, 1.66, 29.82]], "largest_force_eV_per_A": 0.028}, "notes_on_the_results": {"warnings": ["r²SCAN all but closes CdO's gap, so its edges are less sure.", "The Fermi level has reached r²SCAN's own conduction band, whose carriers hold it back, so the barriers are less sure. The edges are read just behind the relaxed atoms.", "A negative barrier's size isn't reliable, since the edges were corrected after the charge had settled, and the k-mesh misses the band's extremum. It means that there is little or no barrier, and that the other is about the gap."]}, "run_times": ["structure search with the learned potential PET-MAD and D3 (27 atoms): 67 s on 16 vCPUs (AMD EPYC).", "r²SCAN+rVV10 potentials and edges of a bulk crystal in our DFT code (2 atoms): 6 s on 16 vCPUs (AMD EPYC).", "HSE06 band edges of a bulk crystal in our DFT code (2 atoms): 5 s on 16 vCPUs (AMD EPYC).", "r²SCAN+rVV10 relaxation of a slab in our DFT code, 3 runs (7 to 27 atoms): 17 to 47 s each on 16 vCPUs (Intel Xeon).", "r²SCAN+rVV10 single point of a slab in our DFT code, 3 runs (7 to 27 atoms): 5 to 33 s each on 16 vCPUs (AMD EPYC)."]}